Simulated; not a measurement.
{"series": "Wet etching by H₃O⁺ (hydrolysis), with 3 further water molecules: Si(OH)–CH₂SiH₃, with OH or CH₂SiH₃ on the centre", "what_changes": "the number of CH₂SiH₃ groups on the centre", "about": "These values are gathered from the members' own records, and the series may have further members that aren't given here. A pair of members is compared in the methods that have both. The methods disagree on it if two put it in opposite orders, each by more than any stated margin, and it's otherwise too close to tell if one is within that margin. Signs are counted likewise. A percentage is null where the mean size is within the margin. Agreement between methods doesn't show that they're right.", "quantities": [{"quantity": "the free-energy barrier at 25 °C, in kJ/mol, as the largest rise from the separate reactants, their complex or an intermediate", "methods_and_checks": ["Each cluster is a free molecule, whose name gives the bond that breaks after a dash, or as atoms 1 and 2 of its SMILES, and one step's rate isn't a film's etch rate. The functionals' values are def2-TZVPD single points by PySCF 2.15.1, in SMD water unless another continuum is named, on B3LYP-D4's structures, which a learned potential proposed, and with B3LYP-D4's vibrations. Any CCSD(T) is Psi4 1.11's DLPNO, with MP2's correction to the basis limit and ωB97M-V's solvation. The separate reactants are the cluster alone, and the etchant with its waters, each at 1 mol/L but for water, which is pure. Every method's barrier is along the path whose top is the lowest found by ωB97M-V, though it may start from a minimum beside that path, and every method's highest free energy is on that same path, which needn't be the lowest by the other methods. These calculations missed their check against measurements. ωB97M-V's barriers are 13 kJ/mol (17%) off on average for molecules in water, and order 49 of 53 clearly different pairs rightly, but its differences are about as far off as the measured ones are large. Against films' etch rates it's 27 kJ/mol (30%) off for Si, Ge and their compounds, and 44 (54%) too low for metals' oxides. It orders only 24 of 35 clear pairs of films rightly, and wrongly makes nitride faster than silica in dilute HF, and Ge slower than Si in H₂O₂.", "H₃O⁺ has to stay beside the bond, and one of its own few waters attacks, so its barrier is probably higher than in a bath. ", "Water's own path also runs in such a bath, so a barrier above water's doesn't mean that this etchant slows the step."], "members": [{"member": "Si(OH)₃–CH₂SiH₃", "note": "Dissociative.", "PBE0-D3(BJ)": 153.4, "r²SCAN-D4": 146.1, "LC-ωPBE-D3(BJ)": 165.8, "CCSD(T)": 170.7, "ωB97M-V in C-PCM": 160.1}, {"member": "Si(CH₂SiH₃)(OH)₂–CH₂SiH₃", "note": "Direct. Its record lists a doubt.", "PBE0-D3(BJ)": 152.9, "r²SCAN-D4": 148.1, "LC-ωPBE-D3(BJ)": 160.7, "CCSD(T)": 164.7, "ωB97M-V in C-PCM": 153.7}, {"member": "Si(CH₂SiH₃)₂(OH)–CH₂SiH₃", "note": "Dissociative.", "PBE0-D3(BJ)": 148.9, "r²SCAN-D4": 142.6, "ωB97M-V in C-PCM": 154.0}]}, {"quantity": "the path's highest free energy above the separate reactants at 25 °C, in kJ/mol", "methods_and_checks": ["Each cluster is a free molecule, whose name gives the bond that breaks after a dash, or as atoms 1 and 2 of its SMILES, and one step's rate isn't a film's etch rate. The functionals' values are def2-TZVPD single points by PySCF 2.15.1, in SMD water unless another continuum is named, on B3LYP-D4's structures, which a learned potential proposed, and with B3LYP-D4's vibrations. Any CCSD(T) is Psi4 1.11's DLPNO, with MP2's correction to the basis limit and ωB97M-V's solvation. The separate reactants are the cluster alone, and the etchant with its waters, each at 1 mol/L but for water, which is pure. Every method's barrier is along the path whose top is the lowest found by ωB97M-V, though it may start from a minimum beside that path, and every method's highest free energy is on that same path, which needn't be the lowest by the other methods. These calculations missed their check against measurements. ωB97M-V's barriers are 13 kJ/mol (17%) off on average for molecules in water, and order 49 of 53 clearly different pairs rightly, but its differences are about as far off as the measured ones are large. Against films' etch rates it's 27 kJ/mol (30%) off for Si, Ge and their compounds, and 44 (54%) too low for metals' oxides. It orders only 24 of 35 clear pairs of films rightly, and wrongly makes nitride faster than silica in dilute HF, and Ge slower than Si in H₂O₂.", "H₃O⁺ has to stay beside the bond, and one of its own few waters attacks, so its barrier is probably higher than in a bath. ", "Water's own path also runs in such a bath, so a barrier above water's doesn't mean that this etchant slows the step."], "members": [{"member": "Si(OH)₃–CH₂SiH₃", "PBE0-D3(BJ)": 153.4, "r²SCAN-D4": 146.1, "LC-ωPBE-D3(BJ)": 165.8, "CCSD(T)": 170.7, "ωB97M-V in C-PCM": 160.1}, {"member": "Si(CH₂SiH₃)(OH)₂–CH₂SiH₃", "PBE0-D3(BJ)": 152.9, "r²SCAN-D4": 148.1, "LC-ωPBE-D3(BJ)": 160.7, "CCSD(T)": 164.7, "ωB97M-V in C-PCM": 153.7}, {"member": "Si(CH₂SiH₃)₂(OH)–CH₂SiH₃", "PBE0-D3(BJ)": 148.9, "r²SCAN-D4": 142.6, "ωB97M-V in C-PCM": 154.0}]}]}